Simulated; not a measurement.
{"film": "amorphous Ga–Zn oxide (Ga:Zn = 1:2)", "defect": "an oxygen vacancy", "series": "Oxygen vacancies in amorphous Ga–Zn oxide (Ga:Zn = 1:2), from site to site", "method": "Plane-wave PAW DFT in our DFT code, at the one k-point (¼, ¼, ¼) and at the film's own fixed lattice. r²SCAN found the structures, with the middle of a smooth cutoff at 330 eV in the searches and then at 540 eV. HSE06, DD-PBE0 and HISS are single points at those structures, at 510 eV. DD-PBE0 has 1/ε∞ = 0.302 of exact exchange, by the film's calculated ε∞, and HISS is a double range-separated hybrid. An even number of electrons was relaxed without spin, and then tested for a lower magnetic state in r²SCAN, but in the hybrids only at saddles with a narrow gap. \"HSE06, relaxed\" is no single point, but has each structure converged again in HSE06. At each charge DFT relaxed starting structures about the site, and for a full shell that stayed there a learned potential proposed more. The lowest form at the site was taken, which needn't be the lowest in the cell. Where hops were searched, it then settled, step by step, into any lower minimum that it reaches with its electrons kept, either over less than 0.2 eV or, if that minimum is no hop away, by a way no higher than its lowest hop. Values are for the settled form unless they say otherwise. A vacancy lies at that O site of the perfect film which is left over when all O are matched to those by the least movement, so it can move while trapped electrons stay on some of the same metals. An ionised one often settles at another site, and its main level then includes that move. Annealing, which wasn't done, would let an ionised one find lower sites and the glass close up further about it, and so raise its levels. A hop moves an O or H by over 1.5 Å to another site, or changes what an H is bonded to. It keeps any trapped electrons at every minimum and saddle on its way, and in r²SCAN has a barrier back of at least 0.15 eV. Its barrier is r²SCAN's highest saddle over the start, with no zero-point energy or correction for images. Where it has several, those within 0.1 eV of that one were tested too, and some lower ones, as where its prefactor is large. Its rate adds the waiting time over any of them that lengthens the wait by a quarter or more in some method. An untested one may still be the slowest. A rate is along that one way, and counts no time in any minimum but the start. A hop's end may fall further. A single hop may be undone, so these aren't the activation energies of diffusion. Climbing-image nudged elastic bands (NEBs) ran towards the likeliest neighbouring minima. A saddle was sought at each hump, and any that converged was relaxed down both sides, until saddles, or NEBs with no hump, joined the two ends, or a few rounds had run. The lowest hops found are given, with each sort of end in turn. Rates are from harmonic transition-state theory with quantum modes and no thermal expansion, times Skodje and Truhlar's tunnelling factor for a parabolic barrier. A prefactor is one saddle's rate divided by exp(−barrier/kT), so it includes the zero-point energy, which the barrier leaves out. Every method's rate has r²SCAN's prefactor, in which any other mode within 15 cm⁻¹ of zero counts as 15. The modes are the whole cell's, at the lower cutoff. Structures and charges are r²SCAN's. In, Ga and Zn count as bonded to O within 2.65, 2.35 and 2.5 Å, and to H within 2.45, 2.2 and 2.25. A bond to O is broken or made if it passes that by 0.15 Å on both sides. Coordinates are in Å from the O, the vacant site, the H or the middle of two H.", "film's_making": "The film is modelled by 7 cubic, periodic and stoichiometric cells of 156 atoms, with no surface and no hydrogen of their own. A learned potential cooled each from a melt, at 30 K/ps from 1,900 to 700 K, at no pressure. Most compositions were cooled more slowly, but those like this one then tend to crystallise. 1 more of this film's cells was dropped for beginning to crystallise. r²SCAN relaxed the cells to zero pressure, though a cube keeps a shear stress of about 1 GPa, and aged them: it put a vacancy (neutral, and +2) or a proton at each O, or a hydride beside each metal atom, relaxed, undid that and relaxed again, and kept any form that was over 0.04 eV lower with no O–O or metal–metal bond. A wider search can still find lower ones. A sputtered or ALD film isn't made so, and its structure may differ.", "known_errors": "At 34 sites r²SCAN's search was repeated with twice the effort and another seed. Of their 50 lowest barriers, 37 stayed within 0.05 eV. The rest moved by a median of 24%, and three several-fold, mostly as the defect began in another form. At the full cutoff and with opposite finite differences, 12 hops' r²SCAN prefactors moved by 0.08 of a decade (root mean square; 20%), but the harmonic approximation itself wasn't tested. Converged again in cells eight times as large, in r²SCAN at the lower cutoff, 61 barriers moved by 0.10 eV (root mean square; 12% of their mean), and most where the defect rearranges the film widely. Nine more had saddles whose filled level lay over r²SCAN's conduction edge or within 0.3 eV of it, and at least four of those ionised. Even with their electrons kept at the defect, the nine fell by 25% on average (17% in HSE06 at those structures), and two by over 75%. At the same structures, 31 r²SCAN barriers differed in VASP by 0.05 eV (root mean square; 6%). Against the RPA at the same structures, 36 barriers of defects with H were on average 12% lower in r²SCAN, and 7 to 8% in HSE06 and DD-PBE0, while HISS's scattered by 12%. For 24 of bare vacancies, the root mean square difference was 5% in HSE06 and DD-PBE0, 10% in r²SCAN and 14% in HISS. ", "lab_check": "We found no measured barrier or rate that is known to be this defect's, so these values are unchecked. Models of films' anneals and transistors' drift that were built on like calculations have missed their tests against measurements.", "cell": {"atoms": "Ga24 Zn48 O84", "side_Å": 12.61, "film's_density_g/cm³": 5.14}, "site": "cell 3, site 124 (GaZn3), an O that was chosen at random, apart from its cell's others", "charges": [{"charge": "+2", "start": {"vacant_O_site_in_the_perfect_film": {"its_metals_(and_how_many_O_each_has)": "Ga at 1.87 Å (4 O), Zn at 1.99 Å (4 O), Zn at 2.20 Å (4 O), Zn at 2.21 Å (4 O)", "Bader_charge_e": -1.29, "electron's_potential_energy_over_the_mean_at_O_eV": -0.26}}, "search": "14 relaxations at neighbouring places, 36 NEBs and 45 saddles", "hops": [{"hop": "the vacancy moves", "saddles_on_the_way": 1, "film's_change": {"furthest_move": "Zn by 1.82 Å", "move_over_0.5_Å": "5 Zn, 10 O and 2 Ga", "bonds_broken": "2 Ga–O and 7 Zn–O", "bonds_made": "3 Ga–O and 5 Zn–O"}, "saddle": {"its_unstable_mode_moves_most": "O", "moving_O's_metals": "Zn at 1.81 Å (3 O), Zn at 1.91 Å (4 O), Zn at 1.99 Å (5 O)", "atoms_within_3.5_Å_of_the_moving_O_xyz": "O 0.00 0.00 0.00; Zn -1.48 0.86 -0.58; Zn 1.19 1.44 0.37; Zn -0.30 -1.91 0.44; Zn -1.19 0.70 2.42; O 1.43 -2.01 1.43; O -1.57 -1.32 2.00; Zn 1.50 -0.49 2.60; O -1.34 -2.51 -1.21; O -0.02 2.35 2.02; O 2.49 0.97 1.67; O 1.34 2.67 -1.05; O -2.98 0.06 -1.39; O -1.81 2.74 -0.29", "imaginary_wavenumber_cm⁻¹": 85}, "end": {"metals_about_the_emptied_site": "GaZn2"}, "end_over_the_start_eV": {"r²SCAN": -1.34, "HSE06": -1.33, "DD-PBE0": -1.35, "HISS": -1.42, "HSE06, relaxed": -1.33}, "barrier_eV": {"r²SCAN": 0.53, "HSE06": 0.57, "DD-PBE0": 0.59, "HISS": 0.63, "HSE06, relaxed": 0.57}, "barrier's_range_across_methods": {"eV": 0.1, "percent_of_their_mean": 17}, "zero-point_change_eV": -0.03, "rates": {"100 °C": {"prefactor_THz": 25.0, "log10_of_the_rate_per_second": {"r²SCAN": 6.3, "HSE06": 5.7, "DD-PBE0": 5.4, "HISS": 4.9, "HSE06, relaxed": 5.7}, "range_in_decades": 1.3}, "250 °C": {"prefactor_THz": 23.0, "log10_of_the_rate_per_second": {"r²SCAN": 8.3, "HSE06": 7.9, "DD-PBE0": 7.7, "HISS": 7.3, "HSE06, relaxed": 7.9}, "range_in_decades": 0.9}, "400 °C": {"prefactor_THz": 23.0, "log10_of_the_rate_per_second": {"r²SCAN": 9.4, "HSE06": 9.1, "DD-PBE0": 8.9, "HISS": 8.7, "HSE06, relaxed": 9.1}, "range_in_decades": 0.7}}}, {"hop": "the vacancy moves", "saddles_on_the_way": 1, "film's_change": {"furthest_move": "O by 1.84 Å", "move_over_0.5_Å": "6 O, 2 Zn and 2 Ga", "bonds_broken": "2 Ga–O and 2 Zn–O", "bonds_made": "2 Ga–O and 4 Zn–O"}, "saddle": {"its_unstable_mode_moves_most": "O", "moving_O's_metals": "Zn at 1.87 Å (3 O), Zn at 1.95 Å (4 O), Zn at 2.21 Å (4 O)", "atoms_within_3.5_Å_of_the_moving_O_xyz": "O 0.00 0.00 0.00; Zn 0.37 -0.75 1.67; Zn 1.80 -0.07 -0.73; Zn -1.99 -0.79 0.51; Ga 0.63 2.77 -0.30; O -1.33 -1.73 2.04; O -2.61 0.98 1.11; O 2.08 1.93 -0.98; O 1.59 -1.12 -2.54; Zn -2.62 1.84 -0.70; O -1.04 3.05 -0.97; O -0.31 1.06 -3.22; Ga 0.20 -2.28 -2.64", "imaginary_wavenumber_cm⁻¹": 105}, "end": {"metals_about_the_emptied_site": "Ga2Zn2"}, "end_over_the_start_eV": {"r²SCAN": -0.56, "HSE06": -0.48, "DD-PBE0": -0.46, "HISS": -0.38, "HSE06, relaxed": -0.48}, "barrier_eV": {"r²SCAN": 1.05, "HSE06": 1.11, "DD-PBE0": 1.14, "HISS": 1.17, "HSE06, relaxed": 1.11}, "barrier's_range_across_methods": {"eV": 0.13, "percent_of_their_mean": 11}, "zero-point_change_eV": -0.04, "rates": {"100 °C": {"prefactor_THz": 230.0, "log10_of_the_rate_per_second": {"r²SCAN": 0.2, "HSE06": -0.6, "DD-PBE0": -1.0, "HISS": -1.5, "HSE06, relaxed": -0.6}, "range_in_decades": 1.7}, "250 °C": {"prefactor_THz": 220.0, "log10_of_the_rate_per_second": {"r²SCAN": 4.3, "HSE06": 3.7, "DD-PBE0": 3.3, "HISS": 3.0, "HSE06, relaxed": 3.7}, "range_in_decades": 1.2}, "400 °C": {"prefactor_THz": 210.0, "log10_of_the_rate_per_second": {"r²SCAN": 6.5, "HSE06": 6.1, "DD-PBE0": 5.8, "HISS": 5.6, "HSE06, relaxed": 6.1}, "range_in_decades": 0.9}}}, {"hop": "the vacancy moves", "saddles_on_the_way": 3, "film's_change": {"furthest_move": "O by 4.03 Å", "move_over_0.5_Å": "7 O, 7 Zn and 1 Ga", "bonds_broken": "2 Ga–O and 8 Zn–O", "bonds_made": "2 Ga–O and 12 Zn–O"}, "saddle": {"its_unstable_mode_moves_most": "O", "moving_O's_metals": "Ga at 1.78 Å (4 O), Zn at 1.80 Å (3 O)", "atoms_within_3.5_Å_of_the_moving_O_xyz": "O 0.00 0.00 0.00; Ga 0.65 -0.39 -1.61; Zn -1.16 0.96 0.99; Zn 1.04 0.88 2.16; O -0.68 -0.02 2.64; O 1.01 -2.23 -1.23; O 1.19 2.43 1.06; O 2.30 0.50 -1.86; Zn 2.60 1.77 -0.21; O -1.50 -2.66 0.76; O -0.34 -0.24 -3.13; Zn -0.58 -2.01 2.46; Ga -0.46 -3.22 -0.69; O -2.16 2.17 -1.64", "imaginary_wavenumber_cm⁻¹": 87}, "end": {"metals_about_the_emptied_site": "GaZn3"}, "end_over_the_start_eV": {"r²SCAN": -0.25, "HSE06": -0.14, "DD-PBE0": -0.12, "HISS": -0.01, "HSE06, relaxed": -0.14}, "barrier_eV": {"r²SCAN": 1.29, "HSE06": 1.35, "DD-PBE0": 1.38, "HISS": 1.41, "HSE06, relaxed": 1.35}, "barrier's_range_across_methods": {"eV": 0.12, "percent_of_their_mean": 9}, "zero-point_change_eV": -0.02, "rates": {"100 °C": {"prefactor_THz": 100.0, "log10_of_the_rate_per_second": {"r²SCAN": -3.4, "HSE06": -4.2, "DD-PBE0": -4.6, "HISS": -5.0, "HSE06, relaxed": -4.2}, "range_in_decades": 1.7}, "250 °C": {"prefactor_THz": 110.0, "log10_of_the_rate_per_second": {"r²SCAN": 1.6, "HSE06": 1.1, "DD-PBE0": 0.7, "HISS": 0.4, "HSE06, relaxed": 1.0}, "range_in_decades": 1.2}, "400 °C": {"prefactor_THz": 110.0, "log10_of_the_rate_per_second": {"r²SCAN": 4.4, "HSE06": 4.0, "DD-PBE0": 3.7, "HISS": 3.5, "HSE06, relaxed": 3.9}, "range_in_decades": 0.9}}}]}, {"charge": "0", "start": {"vacant_O_site_in_the_perfect_film": {"its_metals_(and_how_many_O_each_has)": "Ga at 1.87 Å (4 O), Zn at 1.99 Å (4 O), Zn at 2.20 Å (4 O), Zn at 2.21 Å (4 O)", "Bader_charge_e": -1.29, "electron's_potential_energy_over_the_mean_at_O_eV": -0.26}, "trapped_electrons": {"of_the_highest_filled_level": "Ga with 3 O has 24% (and gains 0.74 e), Zn with 3 O has 20% (and gains 0.41 e)", "closest_of_those_metals": "Ga–Zn at 2.47 Å, against 3.43 in the perfect film"}}, "search": "15 relaxations at neighbouring places, 30 NEBs and 32 saddles", "ionising": "It can give electrons to the conduction band. In r²SCAN the lowest such way found has its top 1.38 eV over the start. That is only an upper bound, and has no rate, since the band lies well over its true edge at this k-point. That way is lower than any hop that was found at this charge, so in r²SCAN it would probably ionise first.", "hops": [{"hop": "the vacancy moves", "saddles_on_the_way": 4, "film's_change": {"furthest_move": "O by 2.88 Å", "move_over_0.5_Å": "7 O, 8 Zn and 1 Ga", "bonds_broken": "1 Ga–O and 7 Zn–O", "bonds_made": "2 Ga–O and 10 Zn–O"}, "saddle": {"its_unstable_mode_moves_most": "O", "moving_O's_metals": "Ga at 1.88 Å (4 O), Ga at 1.95 Å (3 O), Zn at 2.21 Å (4 O)", "atoms_within_3.5_Å_of_the_moving_O_xyz": "O 0.00 0.00 0.00; Ga 0.97 1.60 -0.17; Ga -0.58 -0.23 1.85; Zn -0.70 0.50 -2.04; Zn -2.42 -1.24 0.00; O 1.00 1.56 -2.02; O -0.31 2.70 0.50; O 0.17 -2.04 2.20; O 0.60 0.72 2.97; Ga -2.03 2.55 -0.24; O -2.21 1.67 -1.82; O 2.60 2.16 0.54", "imaginary_wavenumber_cm⁻¹": 73}, "end": {"trapped_electrons": {"in_a_bond_whose_level_is_mixed_with_r²SCAN's_highest_valence_state,_or_lies_under_it": "Ga with 3 O (and gains 0.79 e), Zn with 3 O (and gains 0.40 e)", "closest_of_those_metals": "Ga–Zn at 2.58 Å, against 3.27 in the perfect film"}, "metals_about_the_emptied_site": "GaZn2"}, "end_over_the_start_eV": {"r²SCAN": 0.04, "HSE06": 0.09, "DD-PBE0": 0.15, "HISS": 0.32, "HSE06, relaxed": 0.1}, "barrier_eV": {"r²SCAN": 1.4, "HSE06": 1.48, "DD-PBE0": 1.6, "HISS": 1.87, "HSE06, relaxed": 1.48}, "barrier's_range_across_methods": {"eV": 0.48, "percent_of_their_mean": 30}, "zero-point_change_eV": -0.09, "rates": {"100 °C": {"prefactor_THz": 93.0, "log10_of_the_rate_per_second": {"r²SCAN": -4.9, "HSE06": -6.1, "DD-PBE0": -7.6, "HISS": -11.3, "HSE06, relaxed": -6.0}, "range_in_decades": 6.4}, "250 °C": {"prefactor_THz": 64.0, "log10_of_the_rate_per_second": {"r²SCAN": 0.3, "HSE06": -0.5, "DD-PBE0": -1.6, "HISS": -4.2, "HSE06, relaxed": -0.4}, "range_in_decades": 4.6}, "400 °C": {"prefactor_THz": 54.0, "log10_of_the_rate_per_second": {"r²SCAN": 3.3, "HSE06": 2.6, "DD-PBE0": 1.8, "HISS": -0.3, "HSE06, relaxed": 2.7}, "range_in_decades": 3.6}}}]}], "note_on_the_runs": "A run of rough relaxations has up to four, with the time of all and the steps of the longest.", "run_times": ["rough r²SCAN relaxations of a search, in our DFT code, 8 runs (155 atoms): 362 to 1,729 s each on 4 vCPUs (AMD EPYC, Intel Xeon).", "rough r²SCAN bands, with their saddles and descents, in our DFT code, 66 runs (155 atoms): 148 to 3,784 s each on 4 vCPUs (AMD EPYC, Intel Xeon).", "r²SCAN saddle search and single point, in our DFT code, 5 runs (155 atoms): 179 to 516 s each on 8 vCPUs (AMD EPYC, Intel Xeon).", "single points in HSE06, DD-PBE0, HISS, with the search for lower states, in our DFT code, 8 runs (155 atoms): 38 to 51 s each on one H100.", "HSE06 saddle search and single point, in our DFT code, 4 runs (155 atoms): 23 to 38 s each on one H100.", "r²SCAN relaxation and single point, in our DFT code, 4 runs (155 atoms): 270 to 449 s each on 8 vCPUs (Intel Xeon).", "HSE06 relaxation and single point, in our DFT code, 4 runs (155 atoms): 20 to 24 s each on one H100.", "the whole cell's rough r²SCAN force constants, by finite differences, in our DFT code, 7 runs (155 atoms): 146 to 204 s each on one H100.", "single points in r²SCAN, HSE06, DD-PBE0, HISS, with the search for lower states, in our DFT code, 2 runs (155 atoms): 38 to 45 s each on one H100."]}